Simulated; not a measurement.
{"formula": "CsP15", "space_group": "P-1", "property": "effective masses", "method": {"name": "r²SCAN+rVV10 without spin–orbit coupling or phonons, as the bare bands' conductivity masses, averaged over each edge's carriers at 300 K", "program": "The DFT code and BoltzTraP2 26.3.1", "known_error": "We have no test on bands as narrow as its holes', whose masses depend strongly on the functional, and whose real carriers often hop as small polarons, while in our tests the electrons' masses of 12 semiconductors were 8% off HSE06's."}, "notes": ["A carrier's mass is the harmonic mean over directions.", "The distance to the next band is the least at one k-point, among the states within 0.1 eV of the edge.", "Coordinates of k are in the reciprocal axes of the conventional cell.", "The remaining notes are on the crystal's structure and ground state.", "The gap in r²SCAN+rVV10 is typically 20 to 30% too narrow, by our tests."], "structure": {"cell": {"a": 7.299, "b": 9.23, "c": 12.741, "alpha": 88.76, "beta": 78.6, "gamma": 70.95}, "sites": [["Cs", "2i", 0.2203, 0.2874, 0.4971], ["P", "2i", 0.0115, 0.0719, 0.6982], ["P", "2i", 0.0132, 0.1565, 0.0826], ["P", "2i", 0.0279, 0.6064, 0.8616], ["P", "2i", 0.1087, 0.6037, 0.6897], ["P", "2i", 0.1152, 0.7312, 0.1855], ["P", "2i", 0.2022, 0.9158, 0.7932], ["P", "2i", 0.2526, 1.0019, 0.2953], ["P", "2i", 0.3043, 0.039, 0.12], ["P", "2i", 0.2945, 0.6175, 0.3026], ["P", "2i", 0.3133, 0.5163, 0.917], ["P", "2i", 0.3303, 0.7109, 0.68], ["P", "2i", 0.3372, 0.8082, 0.0603], ["P", "2i", 0.3866, 0.2713, 0.879], ["P", "2i", 0.4863, 0.7649, 0.2961], ["P", "2i", 0.4757, 0.407, 0.207]], "relaxed_in": "r²SCAN+rVV10", "starting_structure": "a guess, made by putting other elements into another crystal's structure, and relaxing or resizing it with learned potentials"}, "values": {"electron_mass_mₑ": 1.2, "electron_masses_by_direction_mₑ": {"at 12° from [1−10]": 0.68, "at 17° from [110]": 1.6, "at 14° from the normal to the ab plane": 2.2}, "electron_mass_within_layers_mₑ": 0.97, "electron_density_of_states_mass_mₑ": 1.2, "effective_density_of_conduction_states_at_300_K_per_cm3": 3.4e+19, "conduction_bottom_at": "zone-boundary point k = (0.5, 0.5, 0.5)", "distance_to_the_next_conduction_band_eV": 0.12, "hole_mass_mₑ": 3.4, "hole_masses_by_direction_mₑ": {"at 7° from [1−10]": 1.9, "along [111]": 3.6, "at 12° from [11−1]": 14}, "hole_mass_within_layers_mₑ": 2.7, "hole_density_of_states_mass_mₑ": 4.7, "effective_density_of_valence_states_at_300_K_per_cm3": 2.5e+20, "valence_top_at": "near k = (0.01, 0.25, −0.14)", "distance_to_the_next_valence_band_eV": 0.07}, "ground_state": {"method": "r²SCAN+rVV10", "program": "dft", "energy_above_hull_meV_per_atom": 0, "magnetic_order": "none"}, "run_times": {"this_property": ["r²SCAN+rVV10 single point with band energies, 7 runs (32 atoms, 12 k-points): from 8 s (bands at 1 k-point) to 99 s (bands at 320 k-points) on 16 vCPUs, summing to 4.9 min.", "BoltzTraP2, band interpolation and Boltzmann transport (32 atoms, 8 bands, 609 irreducible k-points): 24 s on 4 vCPUs (AMD EPYC).", "Together these used 80 vCPU-minutes."]}}